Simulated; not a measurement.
{"series": "Thermal ALD from IrCp(CO)2 and H2O", "what_changes": "the film or its face", "about": "These values are gathered from the members' own records, and the series may have further members that aren't given here. A pair of members is compared in the methods that have both. The methods disagree on it if two put it in opposite orders, each by more than any stated margin, and it's otherwise too close to tell if one is within that margin. Signs are counted likewise. A percentage is null where the mean size is within the margin. Agreement between methods doesn't show that they're right.", "quantities": [{"quantity": "the lowest temperature at which the film grows, limited or not, in K", "methods_and_checks": ["Our own mean-field simulations of thermal ALD on one face of the film, every 25 °C from 50 to 650 °C, with rate constants from plane-wave DFT: rev-vdW-DF2's structures and vibrations, and each functional's single points. Doses are 10 Pa of the precursor for 2 s and 100 Pa of each co-reactant for 10 s. optB88-vdW is close kin to rev-vdW-DF2, and RPBE has no dispersion, which can give a molecule a false barrier to landing. The model has only the film's own surface and buries free carbon only where a quantity says so, so it can miss the decomposition that ends a real window. It assumes that by-products never return, so that an uphill cycle can run, that a dose of Si or B limits itself, and that just one layer of a compound film can react in a cycle, and mixes freely. It also assumes that H and a co-reactant's own species don't crowd the precursor's, though in DFT's layers they do. Many windows rest on that, so a note gives rev-vdW-DF2's value with shared crowding where it differs. Each cycle has its own list of steps, whose choice can change a carbon-bearing precursor's growth hundreds of times, and decide whether there is any. A full layer can jam, since a step's products need their whole size in it, which can give a false lack of growth. Growth can be very sensitive to those sizes: making one residue 7% smaller cut one cycle's a hundredfold, and giving fragments that differ only in H their own sizes, in place of one, moved some onsets by over 200 K, in several functionals alike. Growth counts as the film's where it's near its composition, the precursor doesn't go on depositing with its residues, and no one foreign solid stays favoured, with over one atom a nm² of its foreign elements on the face, through all the doses (in unlimited growth, the precursor's) of the last cycle, or of most of the last ones where they swing. One usually is after some dose, so a real film may be impure. Growth doesn't count as self-limited where a longer dose of the precursor, or of a co-reactant with Al or Zn, was found to raise the deposit steeply, to several layers. All four functionals put every checked deposition from a halide, a carbonyl or RuO4 too far uphill, by about half of its enthalpy's mean size, so a lack of growth, or etching, may be false even where they agree. This model missed our pass mark against published processes (70% of each outcome right, and temperatures within 50 K, better than guessing their median and 75% in order). So did an earlier version, whose cases guided its changes. It ran at its own doses, on flat faces, and is fitted to no case, but wasn't built blind to any. Growth counted, self-limited or not, at any temperature that the paper tried, unless one foreign solid stayed favoured. The figures are rev-vdW-DF2's. Its new cases are too few for a pass. Of 6 processes that grew the metal, it grew it in 3, but all of those are just old cases with one more dose. In 6 that grew an oxide or a nitride, it grew no metal, but nothing else either. For 7 precursors, its temperatures of decomposition were a mean 219 K from the published ones (42% of the absolute temperature; +162 K with its sign), or 120 K (23%; +40 K) if their carbon can become graphite, against 85 K for guessing their median. Many of the published ones are only upper bounds, and one is disputed. On the old cases, which are no test of the changes, it grew the metal in 19 of the 24 that did (RPBE in 4, and rev-vdW-DF2 in 2 if every adsorbate crowds every other), and wrongly in 3 of the 11 that didn't. It was off by 78 K (16%; +58 K) in 18 lowest reported temperatures of growth, against 47 K for guessing, and by 267 K (50%; +255 K) in 8 of decomposition, or 126 K (24%; +37 K) with graphite, against 86 K. Temperatures outside 50 to 650 °C count as those ends, and without graphite 9 of the 15 precursors didn't decompose below 650 °C. Most of the processes that grew the metal burn the ligands of Ru, Rh or Ir, and none confirms the model's growth from a chloride, or of a silicide or an aluminide. The model also missed our pass mark on published processes for Co, Cu, Ni, Pt, W and four nitrides, with no silicide or aluminide among them. They were listed beforehand, but the model was then changed after runs on closely related cycles, and a few weren't calculated. In rev-vdW-DF2 it grew the metal in 13 of 15 that did (7 if every adsorbate crowds every other, and 4 in RPBE), though two of those were only a Cu precursor's own decomposition. The count stayed at 13 until more of nitrogen's steps were added, which made it 14, but that came after these results had been seen, so the gain is no test. It grew the metal in just 2 of 12 more that had been set aside as poorer tests. It grew a conducting nitride in 2 of 10 that did, and only from 450 °C. Of 28 that gave an oxide, another nitride or nothing, it wrongly grew the conductor in 11 (4 with that crowding), and nothing in 14. With O₂ or O₃ as the only co-reactant, all 12 processes of Co, Cu, Ni and W really gave oxides, but it gave the metal in 7. It was off by a mean 122 K (23% of the absolute temperature; +89 K with its sign) in 11 lowest reported temperatures of growth, most of all on the nitrides, against 79 K for guessing their median. In 11 temperatures of decomposition, many only bounds and none on Cu or Ni, it was off by 264 K (51%; +264 K), or 135 K (26%; +84 K) with graphite, against 66 K. Those figures count as 650 °C the 2 that didn't grow below that, and the 7 that didn't decompose (1 with graphite)."], "members": [{"member": "Ir(100)", "note": "With shared crowding, none. The cycles already deposit from 573 K in optB88-vdW (solid C) and 598 K in RPBE (solid C), and only the favouring of that solid keeps this from counting. How much of it would form wasn't calculated. At 325 °C rev-vdW-DF2 favours solid C after IrCp(CO)2, by 1.31 eV an atom. The model keeps such atoms on top, for another dose to remove, so a real film may be less pure, or that solid. As the precursor lands, a ligand already lets go of much of its hold on the metal, so its binding includes that, and its first barriers aren't those of the whole molecule. Whether a search finds such a form is partly chance, and can make similar precursors' binding differ by over 2 eV. The precursor's carbon has no sink in the model's main runs, so any that stays shuts the face, and limits the growth by assumption. A lack of deposition by the precursor alone, or a window's upper end, is therefore no sign that it's stable. In the other limit, if its carbon can also become graphite with no barrier, which may be too easy, the precursor alone first goes on depositing at 250 °C in rev-vdW-DF2. Only bare C atoms and chains become graphite, so any other fragments can jam the face, and delay that by over 100 K. At 275 °C in optB88-vdW, where no growth is given, Ir starts to deposit within 200 more cycles, though perhaps not as the pure film. A functional was run so long at one temperature at most, so growth may start late at others too. At 225 to 250 °C in rev-vdW-DF2; 300 to 325 °C in optB88-vdW the cycles don't settle, but swing, and their mean is given. Such swings need the model's uniform layer, and may not be real.", "rev-vdW-DF2": 523.0, "r²SCAN+rVV10": 548.0, "optB88-vdW": 623.0, "RPBE": 623.0}, {"member": "Ir(111)", "note": "With shared crowding, 773 K. The cycles already deposit from 723 K in optB88-vdW (solid C) and 723 K in RPBE (solid C), and only the favouring of that solid keeps this from counting. How much of it would form wasn't calculated. At 450 °C rev-vdW-DF2 favours solid C after IrCp(CO)2, by 1.30 eV an atom. The model keeps such atoms on top, for another dose to remove, so a real film may be less pure, or that solid. As the precursor lands, a ligand already lets go of much of its hold on the metal, so its binding includes that, and its first barriers aren't those of the whole molecule. Whether a search finds such a form is partly chance, and can make similar precursors' binding differ by over 2 eV. The precursor's carbon has no sink in the model's main runs, so any that stays shuts the face, and limits the growth by assumption. A lack of deposition by the precursor alone, or a window's upper end, is therefore no sign that it's stable. In the other limit, if its carbon can also become graphite with no barrier, which may be too easy, the precursor alone first goes on depositing at 450 °C in rev-vdW-DF2. Only bare C atoms and chains become graphite, so any other fragments can jam the face, and delay that by over 100 K.", "rev-vdW-DF2": 723.0, "r²SCAN+rVV10": 748.0, "optB88-vdW": 748.0, "RPBE": 898.0}, {"member": "Ir(211)", "note": "With shared crowding, 873 K. The cycles already deposit from 398 K in rev-vdW-DF2 (solid C), 373 K in optB88-vdW (solid C) and 548 K in RPBE (solid C), and only the favouring of that solid keeps this from counting. How much of it would form wasn't calculated. At 325 °C rev-vdW-DF2 favours solid C after IrCp(CO)2, by 1.30 eV an atom. The model keeps such atoms on top, for another dose to remove, so a real film may be less pure, or that solid. In the model all sites are alike, and each fragment and top has the best place that was found, so on this face every site can act as the step's edge, and the terraces have no paths of their own. As the precursor lands, a ligand already lets go of much of its hold on the metal, so its binding includes that, and its first barriers aren't those of the whole molecule. Whether a search finds such a form is partly chance, and can make similar precursors' binding differ by over 2 eV. The precursor's carbon has no sink in the model's main runs, so any that stays shuts the face, and limits the growth by assumption. A lack of deposition by the precursor alone, or a window's upper end, is therefore no sign that it's stable. In the other limit, if its carbon can also become graphite with no barrier, which may be too easy, the precursor alone first goes on depositing at 425 °C in rev-vdW-DF2. Only bare C atoms and chains become graphite, so any other fragments can jam the face, and delay that by over 100 K. Growth counts as self-limited at 625 to 650 °C in r²SCAN+rVV10; 600 to 650 °C in optB88-vdW, but may not be saturated, since at up to 100 K less the deposit rises steeply with a longer dose. ", "rev-vdW-DF2": 523.0, "r²SCAN+rVV10": 548.0, "optB88-vdW": 523.0, "RPBE": 598.0}], "agreement": {"margin": 25.0, "all methods but RPBE": {"on_each_member's_sign": {"agree": 3, "disagree": 0}, "on_each_pair's_order": {"agree": 2, "disagree": 0, "too_close_to_tell": 1}}, "all methods": {"on_each_member's_sign": {"agree": 3, "disagree": 0}, "on_each_pair's_order": {"agree": 2, "disagree": 0, "too_close_to_tell": 1}}, "r²SCAN+rVV10 against rev-vdW-DF2": {"on_each_member's_sign": {"agree": 3, "disagree": 0}, "on_each_pair's_order": {"agree": 2, "disagree": 0, "too_close_to_tell": 1}, "mean_difference": 25.0, "mean_absolute_difference_as_percent_of_the_mean_size": 4.2, "mean_absolute_difference_in_changes_between_members_as_percent_of_their_mean_size": 0.0}, "optB88-vdW against rev-vdW-DF2": {"on_each_member's_sign": {"agree": 3, "disagree": 0}, "on_each_pair's_order": {"agree": 2, "disagree": 0, "too_close_to_tell": 1}, "mean_difference": 41.7, "mean_absolute_difference_as_percent_of_the_mean_size": 7.1, "mean_absolute_difference_in_changes_between_members_as_percent_of_their_mean_size": 50.0}, "RPBE against rev-vdW-DF2": {"on_each_member's_sign": {"agree": 3, "disagree": 0}, "on_each_pair's_order": {"agree": 2, "disagree": 0, "too_close_to_tell": 1}, "mean_difference": 117.0, "mean_absolute_difference_as_percent_of_the_mean_size": 19.8, "mean_absolute_difference_in_changes_between_members_as_percent_of_their_mean_size": 50.0}}}, {"quantity": "the lowest temperature at which the precursor by itself goes on depositing its metal, or a carbide, nitride, oxide or phosphide of it, in K", "methods_and_checks": ["Our own mean-field simulations of thermal ALD on one face of the film, every 25 °C from 50 to 650 °C, with rate constants from plane-wave DFT: rev-vdW-DF2's structures and vibrations, and each functional's single points. Doses are 10 Pa of the precursor for 2 s and 100 Pa of each co-reactant for 10 s. optB88-vdW is close kin to rev-vdW-DF2, and RPBE has no dispersion, which can give a molecule a false barrier to landing. The model has only the film's own surface and buries free carbon only where a quantity says so, so it can miss the decomposition that ends a real window. It assumes that by-products never return, so that an uphill cycle can run, that a dose of Si or B limits itself, and that just one layer of a compound film can react in a cycle, and mixes freely. It also assumes that H and a co-reactant's own species don't crowd the precursor's, though in DFT's layers they do. Many windows rest on that, so a note gives rev-vdW-DF2's value with shared crowding where it differs. Each cycle has its own list of steps, whose choice can change a carbon-bearing precursor's growth hundreds of times, and decide whether there is any. A full layer can jam, since a step's products need their whole size in it, which can give a false lack of growth. Growth can be very sensitive to those sizes: making one residue 7% smaller cut one cycle's a hundredfold, and giving fragments that differ only in H their own sizes, in place of one, moved some onsets by over 200 K, in several functionals alike. Growth counts as the film's where it's near its composition, the precursor doesn't go on depositing with its residues, and no one foreign solid stays favoured, with over one atom a nm² of its foreign elements on the face, through all the doses (in unlimited growth, the precursor's) of the last cycle, or of most of the last ones where they swing. One usually is after some dose, so a real film may be impure. Growth doesn't count as self-limited where a longer dose of the precursor, or of a co-reactant with Al or Zn, was found to raise the deposit steeply, to several layers. All four functionals put every checked deposition from a halide, a carbonyl or RuO4 too far uphill, by about half of its enthalpy's mean size, so a lack of growth, or etching, may be false even where they agree. This model missed our pass mark against published processes (70% of each outcome right, and temperatures within 50 K, better than guessing their median and 75% in order). So did an earlier version, whose cases guided its changes. It ran at its own doses, on flat faces, and is fitted to no case, but wasn't built blind to any. Growth counted, self-limited or not, at any temperature that the paper tried, unless one foreign solid stayed favoured. The figures are rev-vdW-DF2's. Its new cases are too few for a pass. Of 6 processes that grew the metal, it grew it in 3, but all of those are just old cases with one more dose. In 6 that grew an oxide or a nitride, it grew no metal, but nothing else either. For 7 precursors, its temperatures of decomposition were a mean 219 K from the published ones (42% of the absolute temperature; +162 K with its sign), or 120 K (23%; +40 K) if their carbon can become graphite, against 85 K for guessing their median. Many of the published ones are only upper bounds, and one is disputed. On the old cases, which are no test of the changes, it grew the metal in 19 of the 24 that did (RPBE in 4, and rev-vdW-DF2 in 2 if every adsorbate crowds every other), and wrongly in 3 of the 11 that didn't. It was off by 78 K (16%; +58 K) in 18 lowest reported temperatures of growth, against 47 K for guessing, and by 267 K (50%; +255 K) in 8 of decomposition, or 126 K (24%; +37 K) with graphite, against 86 K. Temperatures outside 50 to 650 °C count as those ends, and without graphite 9 of the 15 precursors didn't decompose below 650 °C. Most of the processes that grew the metal burn the ligands of Ru, Rh or Ir, and none confirms the model's growth from a chloride, or of a silicide or an aluminide. The model also missed our pass mark on published processes for Co, Cu, Ni, Pt, W and four nitrides, with no silicide or aluminide among them. They were listed beforehand, but the model was then changed after runs on closely related cycles, and a few weren't calculated. In rev-vdW-DF2 it grew the metal in 13 of 15 that did (7 if every adsorbate crowds every other, and 4 in RPBE), though two of those were only a Cu precursor's own decomposition. The count stayed at 13 until more of nitrogen's steps were added, which made it 14, but that came after these results had been seen, so the gain is no test. It grew the metal in just 2 of 12 more that had been set aside as poorer tests. It grew a conducting nitride in 2 of 10 that did, and only from 450 °C. Of 28 that gave an oxide, another nitride or nothing, it wrongly grew the conductor in 11 (4 with that crowding), and nothing in 14. With O₂ or O₃ as the only co-reactant, all 12 processes of Co, Cu, Ni and W really gave oxides, but it gave the metal in 7. It was off by a mean 122 K (23% of the absolute temperature; +89 K with its sign) in 11 lowest reported temperatures of growth, most of all on the nitrides, against 79 K for guessing their median. In 11 temperatures of decomposition, many only bounds and none on Cu or Ni, it was off by 264 K (51%; +264 K), or 135 K (26%; +84 K) with graphite, against 66 K. Those figures count as 650 °C the 2 that didn't grow below that, and the 7 that didn't decompose (1 with graphite)."], "members": [{"member": "Ir(100)", "note": "No temperature can be given in rev-vdW-DF2 and RPBE. With shared crowding, 798 K. As the precursor lands, a ligand already lets go of much of its hold on the metal, so its binding includes that, and its first barriers aren't those of the whole molecule. Whether a search finds such a form is partly chance, and can make similar precursors' binding differ by over 2 eV. The precursor's carbon has no sink in the model's main runs, so any that stays shuts the face, and limits the growth by assumption. A lack of deposition by the precursor alone, or a window's upper end, is therefore no sign that it's stable. In the other limit, if its carbon can also become graphite with no barrier, which may be too easy, the precursor alone first goes on depositing at 250 °C in rev-vdW-DF2. Only bare C atoms and chains become graphite, so any other fragments can jam the face, and delay that by over 100 K.", "r²SCAN+rVV10": 848.0, "optB88-vdW": 773.0}, {"member": "Ir(111)", "note": "No temperature can be given in rev-vdW-DF2, r²SCAN+rVV10, optB88-vdW and RPBE. As the precursor lands, a ligand already lets go of much of its hold on the metal, so its binding includes that, and its first barriers aren't those of the whole molecule. Whether a search finds such a form is partly chance, and can make similar precursors' binding differ by over 2 eV. The precursor's carbon has no sink in the model's main runs, so any that stays shuts the face, and limits the growth by assumption. A lack of deposition by the precursor alone, or a window's upper end, is therefore no sign that it's stable. In the other limit, if its carbon can also become graphite with no barrier, which may be too easy, the precursor alone first goes on depositing at 450 °C in rev-vdW-DF2. Only bare C atoms and chains become graphite, so any other fragments can jam the face, and delay that by over 100 K."}, {"member": "Ir(211)", "note": "No temperature can be given in rev-vdW-DF2, r²SCAN+rVV10 and RPBE. In the model all sites are alike, and each fragment and top has the best place that was found, so on this face every site can act as the step's edge, and the terraces have no paths of their own. As the precursor lands, a ligand already lets go of much of its hold on the metal, so its binding includes that, and its first barriers aren't those of the whole molecule. Whether a search finds such a form is partly chance, and can make similar precursors' binding differ by over 2 eV. The precursor's carbon has no sink in the model's main runs, so any that stays shuts the face, and limits the growth by assumption. A lack of deposition by the precursor alone, or a window's upper end, is therefore no sign that it's stable. In the other limit, if its carbon can also become graphite with no barrier, which may be too easy, the precursor alone first goes on depositing at 425 °C in rev-vdW-DF2. Only bare C atoms and chains become graphite, so any other fragments can jam the face, and delay that by over 100 K.", "optB88-vdW": 773.0}]}, {"quantity": "the lowest temperature at which one dose of the precursor by itself leaves a C atom a nm² in broken ligands, in K", "methods_and_checks": ["Our own mean-field simulations of thermal ALD on one face of the film, every 25 °C from 50 to 650 °C, with rate constants from plane-wave DFT: rev-vdW-DF2's structures and vibrations, and each functional's single points. Doses are 10 Pa of the precursor for 2 s and 100 Pa of each co-reactant for 10 s. optB88-vdW is close kin to rev-vdW-DF2, and RPBE has no dispersion, which can give a molecule a false barrier to landing. The model has only the film's own surface and buries free carbon only where a quantity says so, so it can miss the decomposition that ends a real window. It assumes that by-products never return, so that an uphill cycle can run, that a dose of Si or B limits itself, and that just one layer of a compound film can react in a cycle, and mixes freely. It also assumes that H and a co-reactant's own species don't crowd the precursor's, though in DFT's layers they do. Many windows rest on that, so a note gives rev-vdW-DF2's value with shared crowding where it differs. Each cycle has its own list of steps, whose choice can change a carbon-bearing precursor's growth hundreds of times, and decide whether there is any. A full layer can jam, since a step's products need their whole size in it, which can give a false lack of growth. Growth can be very sensitive to those sizes: making one residue 7% smaller cut one cycle's a hundredfold, and giving fragments that differ only in H their own sizes, in place of one, moved some onsets by over 200 K, in several functionals alike. Growth counts as the film's where it's near its composition, the precursor doesn't go on depositing with its residues, and no one foreign solid stays favoured, with over one atom a nm² of its foreign elements on the face, through all the doses (in unlimited growth, the precursor's) of the last cycle, or of most of the last ones where they swing. One usually is after some dose, so a real film may be impure. Growth doesn't count as self-limited where a longer dose of the precursor, or of a co-reactant with Al or Zn, was found to raise the deposit steeply, to several layers. All four functionals put every checked deposition from a halide, a carbonyl or RuO4 too far uphill, by about half of its enthalpy's mean size, so a lack of growth, or etching, may be false even where they agree. This model missed our pass mark against published processes (70% of each outcome right, and temperatures within 50 K, better than guessing their median and 75% in order). So did an earlier version, whose cases guided its changes. It ran at its own doses, on flat faces, and is fitted to no case, but wasn't built blind to any. Growth counted, self-limited or not, at any temperature that the paper tried, unless one foreign solid stayed favoured. The figures are rev-vdW-DF2's. Its new cases are too few for a pass. Of 6 processes that grew the metal, it grew it in 3, but all of those are just old cases with one more dose. In 6 that grew an oxide or a nitride, it grew no metal, but nothing else either. For 7 precursors, its temperatures of decomposition were a mean 219 K from the published ones (42% of the absolute temperature; +162 K with its sign), or 120 K (23%; +40 K) if their carbon can become graphite, against 85 K for guessing their median. Many of the published ones are only upper bounds, and one is disputed. On the old cases, which are no test of the changes, it grew the metal in 19 of the 24 that did (RPBE in 4, and rev-vdW-DF2 in 2 if every adsorbate crowds every other), and wrongly in 3 of the 11 that didn't. It was off by 78 K (16%; +58 K) in 18 lowest reported temperatures of growth, against 47 K for guessing, and by 267 K (50%; +255 K) in 8 of decomposition, or 126 K (24%; +37 K) with graphite, against 86 K. Temperatures outside 50 to 650 °C count as those ends, and without graphite 9 of the 15 precursors didn't decompose below 650 °C. Most of the processes that grew the metal burn the ligands of Ru, Rh or Ir, and none confirms the model's growth from a chloride, or of a silicide or an aluminide. The model also missed our pass mark on published processes for Co, Cu, Ni, Pt, W and four nitrides, with no silicide or aluminide among them. They were listed beforehand, but the model was then changed after runs on closely related cycles, and a few weren't calculated. In rev-vdW-DF2 it grew the metal in 13 of 15 that did (7 if every adsorbate crowds every other, and 4 in RPBE), though two of those were only a Cu precursor's own decomposition. The count stayed at 13 until more of nitrogen's steps were added, which made it 14, but that came after these results had been seen, so the gain is no test. It grew the metal in just 2 of 12 more that had been set aside as poorer tests. It grew a conducting nitride in 2 of 10 that did, and only from 450 °C. Of 28 that gave an oxide, another nitride or nothing, it wrongly grew the conductor in 11 (4 with that crowding), and nothing in 14. With O₂ or O₃ as the only co-reactant, all 12 processes of Co, Cu, Ni and W really gave oxides, but it gave the metal in 7. It was off by a mean 122 K (23% of the absolute temperature; +89 K with its sign) in 11 lowest reported temperatures of growth, most of all on the nitrides, against 79 K for guessing their median. In 11 temperatures of decomposition, many only bounds and none on Cu or Ni, it was off by 264 K (51%; +264 K), or 135 K (26%; +84 K) with graphite, against 66 K. Those figures count as 650 °C the 2 that didn't grow below that, and the 7 that didn't decompose (1 with graphite)."], "members": [{"member": "Ir(100)", "note": "Perhaps lower in rev-vdW-DF2, r²SCAN+rVV10 and optB88-vdW. As the precursor lands, a ligand already lets go of much of its hold on the metal, so its binding includes that, and its first barriers aren't those of the whole molecule. Whether a search finds such a form is partly chance, and can make similar precursors' binding differ by over 2 eV. The precursor's carbon has no sink in the model's main runs, so any that stays shuts the face, and limits the growth by assumption. A lack of deposition by the precursor alone, or a window's upper end, is therefore no sign that it's stable. In the other limit, if its carbon can also become graphite with no barrier, which may be too easy, the precursor alone first goes on depositing at 250 °C in rev-vdW-DF2. Only bare C atoms and chains become graphite, so any other fragments can jam the face, and delay that by over 100 K.", "rev-vdW-DF2": 323.0, "r²SCAN+rVV10": 323.0, "optB88-vdW": 323.0, "RPBE": 623.0}, {"member": "Ir(111)", "note": "Perhaps lower in rev-vdW-DF2, r²SCAN+rVV10 and optB88-vdW. With shared crowding, 373 K. As the precursor lands, a ligand already lets go of much of its hold on the metal, so its binding includes that, and its first barriers aren't those of the whole molecule. Whether a search finds such a form is partly chance, and can make similar precursors' binding differ by over 2 eV. The precursor's carbon has no sink in the model's main runs, so any that stays shuts the face, and limits the growth by assumption. A lack of deposition by the precursor alone, or a window's upper end, is therefore no sign that it's stable. In the other limit, if its carbon can also become graphite with no barrier, which may be too easy, the precursor alone first goes on depositing at 450 °C in rev-vdW-DF2. Only bare C atoms and chains become graphite, so any other fragments can jam the face, and delay that by over 100 K.", "rev-vdW-DF2": 323.0, "r²SCAN+rVV10": 323.0, "optB88-vdW": 323.0, "RPBE": 598.0}, {"member": "Ir(211)", "note": "Perhaps lower in rev-vdW-DF2, r²SCAN+rVV10, optB88-vdW and RPBE. In the model all sites are alike, and each fragment and top has the best place that was found, so on this face every site can act as the step's edge, and the terraces have no paths of their own. As the precursor lands, a ligand already lets go of much of its hold on the metal, so its binding includes that, and its first barriers aren't those of the whole molecule. Whether a search finds such a form is partly chance, and can make similar precursors' binding differ by over 2 eV. The precursor's carbon has no sink in the model's main runs, so any that stays shuts the face, and limits the growth by assumption. A lack of deposition by the precursor alone, or a window's upper end, is therefore no sign that it's stable. In the other limit, if its carbon can also become graphite with no barrier, which may be too easy, the precursor alone first goes on depositing at 425 °C in rev-vdW-DF2. Only bare C atoms and chains become graphite, so any other fragments can jam the face, and delay that by over 100 K.", "rev-vdW-DF2": 323.0, "r²SCAN+rVV10": 323.0, "optB88-vdW": 323.0, "RPBE": 323.0}], "agreement": {"margin": 25.0, "all methods but RPBE": {"on_each_member's_sign": {"agree": 3, "disagree": 0}, "on_each_pair's_order": {"agree": 0, "disagree": 0, "too_close_to_tell": 3}}, "all methods": {"on_each_member's_sign": {"agree": 3, "disagree": 0}, "on_each_pair's_order": {"agree": 0, "disagree": 0, "too_close_to_tell": 3}}, "r²SCAN+rVV10 against rev-vdW-DF2": {"on_each_member's_sign": {"agree": 3, "disagree": 0}, "on_each_pair's_order": {"agree": 0, "disagree": 0, "too_close_to_tell": 3}, "mean_difference": 0.0, "mean_absolute_difference_as_percent_of_the_mean_size": 0.0, "mean_absolute_difference_in_changes_between_members_as_percent_of_their_mean_size": null}, "optB88-vdW against rev-vdW-DF2": {"on_each_member's_sign": {"agree": 3, "disagree": 0}, "on_each_pair's_order": {"agree": 0, "disagree": 0, "too_close_to_tell": 3}, "mean_difference": 0.0, "mean_absolute_difference_as_percent_of_the_mean_size": 0.0, "mean_absolute_difference_in_changes_between_members_as_percent_of_their_mean_size": null}, "RPBE against rev-vdW-DF2": {"on_each_member's_sign": {"agree": 3, "disagree": 0}, "on_each_pair's_order": {"agree": 0, "disagree": 0, "too_close_to_tell": 3}, "mean_difference": 192.0, "mean_absolute_difference_as_percent_of_the_mean_size": 59.3, "mean_absolute_difference_in_changes_between_members_as_percent_of_their_mean_size": null}}}, {"quantity": "the lowest temperature at which the precursor by itself goes on depositing if its carbon can also become graphite with no barrier, in K", "methods_and_checks": ["Our own mean-field simulations of thermal ALD on one face of the film, every 25 °C from 50 to 650 °C, with rate constants from plane-wave DFT: rev-vdW-DF2's structures and vibrations, and each functional's single points. Doses are 10 Pa of the precursor for 2 s and 100 Pa of each co-reactant for 10 s. optB88-vdW is close kin to rev-vdW-DF2, and RPBE has no dispersion, which can give a molecule a false barrier to landing. The model has only the film's own surface and buries free carbon only where a quantity says so, so it can miss the decomposition that ends a real window. It assumes that by-products never return, so that an uphill cycle can run, that a dose of Si or B limits itself, and that just one layer of a compound film can react in a cycle, and mixes freely. It also assumes that H and a co-reactant's own species don't crowd the precursor's, though in DFT's layers they do. Many windows rest on that, so a note gives rev-vdW-DF2's value with shared crowding where it differs. Each cycle has its own list of steps, whose choice can change a carbon-bearing precursor's growth hundreds of times, and decide whether there is any. A full layer can jam, since a step's products need their whole size in it, which can give a false lack of growth. Growth can be very sensitive to those sizes: making one residue 7% smaller cut one cycle's a hundredfold, and giving fragments that differ only in H their own sizes, in place of one, moved some onsets by over 200 K, in several functionals alike. Growth counts as the film's where it's near its composition, the precursor doesn't go on depositing with its residues, and no one foreign solid stays favoured, with over one atom a nm² of its foreign elements on the face, through all the doses (in unlimited growth, the precursor's) of the last cycle, or of most of the last ones where they swing. One usually is after some dose, so a real film may be impure. Growth doesn't count as self-limited where a longer dose of the precursor, or of a co-reactant with Al or Zn, was found to raise the deposit steeply, to several layers. All four functionals put every checked deposition from a halide, a carbonyl or RuO4 too far uphill, by about half of its enthalpy's mean size, so a lack of growth, or etching, may be false even where they agree. This model missed our pass mark against published processes (70% of each outcome right, and temperatures within 50 K, better than guessing their median and 75% in order). So did an earlier version, whose cases guided its changes. It ran at its own doses, on flat faces, and is fitted to no case, but wasn't built blind to any. Growth counted, self-limited or not, at any temperature that the paper tried, unless one foreign solid stayed favoured. The figures are rev-vdW-DF2's. Its new cases are too few for a pass. Of 6 processes that grew the metal, it grew it in 3, but all of those are just old cases with one more dose. In 6 that grew an oxide or a nitride, it grew no metal, but nothing else either. For 7 precursors, its temperatures of decomposition were a mean 219 K from the published ones (42% of the absolute temperature; +162 K with its sign), or 120 K (23%; +40 K) if their carbon can become graphite, against 85 K for guessing their median. Many of the published ones are only upper bounds, and one is disputed. On the old cases, which are no test of the changes, it grew the metal in 19 of the 24 that did (RPBE in 4, and rev-vdW-DF2 in 2 if every adsorbate crowds every other), and wrongly in 3 of the 11 that didn't. It was off by 78 K (16%; +58 K) in 18 lowest reported temperatures of growth, against 47 K for guessing, and by 267 K (50%; +255 K) in 8 of decomposition, or 126 K (24%; +37 K) with graphite, against 86 K. Temperatures outside 50 to 650 °C count as those ends, and without graphite 9 of the 15 precursors didn't decompose below 650 °C. Most of the processes that grew the metal burn the ligands of Ru, Rh or Ir, and none confirms the model's growth from a chloride, or of a silicide or an aluminide. The model also missed our pass mark on published processes for Co, Cu, Ni, Pt, W and four nitrides, with no silicide or aluminide among them. They were listed beforehand, but the model was then changed after runs on closely related cycles, and a few weren't calculated. In rev-vdW-DF2 it grew the metal in 13 of 15 that did (7 if every adsorbate crowds every other, and 4 in RPBE), though two of those were only a Cu precursor's own decomposition. The count stayed at 13 until more of nitrogen's steps were added, which made it 14, but that came after these results had been seen, so the gain is no test. It grew the metal in just 2 of 12 more that had been set aside as poorer tests. It grew a conducting nitride in 2 of 10 that did, and only from 450 °C. Of 28 that gave an oxide, another nitride or nothing, it wrongly grew the conductor in 11 (4 with that crowding), and nothing in 14. With O₂ or O₃ as the only co-reactant, all 12 processes of Co, Cu, Ni and W really gave oxides, but it gave the metal in 7. It was off by a mean 122 K (23% of the absolute temperature; +89 K with its sign) in 11 lowest reported temperatures of growth, most of all on the nitrides, against 79 K for guessing their median. In 11 temperatures of decomposition, many only bounds and none on Cu or Ni, it was off by 264 K (51%; +264 K), or 135 K (26%; +84 K) with graphite, against 66 K. Those figures count as 650 °C the 2 that didn't grow below that, and the 7 that didn't decompose (1 with graphite)."], "members": [{"member": "Ir(100)", "note": "With shared crowding, 573 K. As the precursor lands, a ligand already lets go of much of its hold on the metal, so its binding includes that, and its first barriers aren't those of the whole molecule. Whether a search finds such a form is partly chance, and can make similar precursors' binding differ by over 2 eV. The precursor's carbon has no sink in the model's main runs, so any that stays shuts the face, and limits the growth by assumption. A lack of deposition by the precursor alone, or a window's upper end, is therefore no sign that it's stable. In the other limit, if its carbon can also become graphite with no barrier, which may be too easy, the precursor alone first goes on depositing at 250 °C in rev-vdW-DF2. Only bare C atoms and chains become graphite, so any other fragments can jam the face, and delay that by over 100 K.", "rev-vdW-DF2": 523.0, "r²SCAN+rVV10": 523.0, "optB88-vdW": 623.0, "RPBE": 598.0}, {"member": "Ir(111)", "note": "As the precursor lands, a ligand already lets go of much of its hold on the metal, so its binding includes that, and its first barriers aren't those of the whole molecule. Whether a search finds such a form is partly chance, and can make similar precursors' binding differ by over 2 eV. The precursor's carbon has no sink in the model's main runs, so any that stays shuts the face, and limits the growth by assumption. A lack of deposition by the precursor alone, or a window's upper end, is therefore no sign that it's stable. In the other limit, if its carbon can also become graphite with no barrier, which may be too easy, the precursor alone first goes on depositing at 450 °C in rev-vdW-DF2. Only bare C atoms and chains become graphite, so any other fragments can jam the face, and delay that by over 100 K.", "rev-vdW-DF2": 723.0, "r²SCAN+rVV10": 748.0, "optB88-vdW": 723.0, "RPBE": 673.0}, {"member": "Ir(211)", "note": "In the model all sites are alike, and each fragment and top has the best place that was found, so on this face every site can act as the step's edge, and the terraces have no paths of their own. As the precursor lands, a ligand already lets go of much of its hold on the metal, so its binding includes that, and its first barriers aren't those of the whole molecule. Whether a search finds such a form is partly chance, and can make similar precursors' binding differ by over 2 eV. The precursor's carbon has no sink in the model's main runs, so any that stays shuts the face, and limits the growth by assumption. A lack of deposition by the precursor alone, or a window's upper end, is therefore no sign that it's stable. In the other limit, if its carbon can also become graphite with no barrier, which may be too easy, the precursor alone first goes on depositing at 425 °C in rev-vdW-DF2. Only bare C atoms and chains become graphite, so any other fragments can jam the face, and delay that by over 100 K.", "rev-vdW-DF2": 698.0, "r²SCAN+rVV10": 698.0, "optB88-vdW": 698.0, "RPBE": 648.0}], "agreement": {"margin": 25.0, "all methods but RPBE": {"on_each_member's_sign": {"agree": 3, "disagree": 0}, "on_each_pair's_order": {"agree": 2, "disagree": 0, "too_close_to_tell": 1}}, "all methods": {"on_each_member's_sign": {"agree": 3, "disagree": 0}, "on_each_pair's_order": {"agree": 2, "disagree": 0, "too_close_to_tell": 1}}, "r²SCAN+rVV10 against rev-vdW-DF2": {"on_each_member's_sign": {"agree": 3, "disagree": 0}, "on_each_pair's_order": {"agree": 2, "disagree": 0, "too_close_to_tell": 1}, "mean_difference": 8.33, "mean_absolute_difference_as_percent_of_the_mean_size": 1.3, "mean_absolute_difference_in_changes_between_members_as_percent_of_their_mean_size": 12.5}, "optB88-vdW against rev-vdW-DF2": {"on_each_member's_sign": {"agree": 3, "disagree": 0}, "on_each_pair's_order": {"agree": 2, "disagree": 0, "too_close_to_tell": 1}, "mean_difference": 33.3, "mean_absolute_difference_as_percent_of_the_mean_size": 5.1, "mean_absolute_difference_in_changes_between_members_as_percent_of_their_mean_size": 50.0}, "RPBE against rev-vdW-DF2": {"on_each_member's_sign": {"agree": 3, "disagree": 0}, "on_each_pair's_order": {"agree": 2, "disagree": 0, "too_close_to_tell": 1}, "mean_difference": -8.33, "mean_absolute_difference_as_percent_of_the_mean_size": 9.0, "mean_absolute_difference_in_changes_between_members_as_percent_of_their_mean_size": 62.5}}}, {"quantity": "the width of the film's window of self-limited growth up to 400 °C, in K (25 for each temperature in it)", "methods_and_checks": ["Our own mean-field simulations of thermal ALD on one face of the film, every 25 °C from 50 to 650 °C, with rate constants from plane-wave DFT: rev-vdW-DF2's structures and vibrations, and each functional's single points. Doses are 10 Pa of the precursor for 2 s and 100 Pa of each co-reactant for 10 s. optB88-vdW is close kin to rev-vdW-DF2, and RPBE has no dispersion, which can give a molecule a false barrier to landing. The model has only the film's own surface and buries free carbon only where a quantity says so, so it can miss the decomposition that ends a real window. It assumes that by-products never return, so that an uphill cycle can run, that a dose of Si or B limits itself, and that just one layer of a compound film can react in a cycle, and mixes freely. It also assumes that H and a co-reactant's own species don't crowd the precursor's, though in DFT's layers they do. Many windows rest on that, so a note gives rev-vdW-DF2's value with shared crowding where it differs. Each cycle has its own list of steps, whose choice can change a carbon-bearing precursor's growth hundreds of times, and decide whether there is any. A full layer can jam, since a step's products need their whole size in it, which can give a false lack of growth. Growth can be very sensitive to those sizes: making one residue 7% smaller cut one cycle's a hundredfold, and giving fragments that differ only in H their own sizes, in place of one, moved some onsets by over 200 K, in several functionals alike. Growth counts as the film's where it's near its composition, the precursor doesn't go on depositing with its residues, and no one foreign solid stays favoured, with over one atom a nm² of its foreign elements on the face, through all the doses (in unlimited growth, the precursor's) of the last cycle, or of most of the last ones where they swing. One usually is after some dose, so a real film may be impure. Growth doesn't count as self-limited where a longer dose of the precursor, or of a co-reactant with Al or Zn, was found to raise the deposit steeply, to several layers. All four functionals put every checked deposition from a halide, a carbonyl or RuO4 too far uphill, by about half of its enthalpy's mean size, so a lack of growth, or etching, may be false even where they agree. This model missed our pass mark against published processes (70% of each outcome right, and temperatures within 50 K, better than guessing their median and 75% in order). So did an earlier version, whose cases guided its changes. It ran at its own doses, on flat faces, and is fitted to no case, but wasn't built blind to any. Growth counted, self-limited or not, at any temperature that the paper tried, unless one foreign solid stayed favoured. The figures are rev-vdW-DF2's. Its new cases are too few for a pass. Of 6 processes that grew the metal, it grew it in 3, but all of those are just old cases with one more dose. In 6 that grew an oxide or a nitride, it grew no metal, but nothing else either. For 7 precursors, its temperatures of decomposition were a mean 219 K from the published ones (42% of the absolute temperature; +162 K with its sign), or 120 K (23%; +40 K) if their carbon can become graphite, against 85 K for guessing their median. Many of the published ones are only upper bounds, and one is disputed. On the old cases, which are no test of the changes, it grew the metal in 19 of the 24 that did (RPBE in 4, and rev-vdW-DF2 in 2 if every adsorbate crowds every other), and wrongly in 3 of the 11 that didn't. It was off by 78 K (16%; +58 K) in 18 lowest reported temperatures of growth, against 47 K for guessing, and by 267 K (50%; +255 K) in 8 of decomposition, or 126 K (24%; +37 K) with graphite, against 86 K. Temperatures outside 50 to 650 °C count as those ends, and without graphite 9 of the 15 precursors didn't decompose below 650 °C. Most of the processes that grew the metal burn the ligands of Ru, Rh or Ir, and none confirms the model's growth from a chloride, or of a silicide or an aluminide. The model also missed our pass mark on published processes for Co, Cu, Ni, Pt, W and four nitrides, with no silicide or aluminide among them. They were listed beforehand, but the model was then changed after runs on closely related cycles, and a few weren't calculated. In rev-vdW-DF2 it grew the metal in 13 of 15 that did (7 if every adsorbate crowds every other, and 4 in RPBE), though two of those were only a Cu precursor's own decomposition. The count stayed at 13 until more of nitrogen's steps were added, which made it 14, but that came after these results had been seen, so the gain is no test. It grew the metal in just 2 of 12 more that had been set aside as poorer tests. It grew a conducting nitride in 2 of 10 that did, and only from 450 °C. Of 28 that gave an oxide, another nitride or nothing, it wrongly grew the conductor in 11 (4 with that crowding), and nothing in 14. With O₂ or O₃ as the only co-reactant, all 12 processes of Co, Cu, Ni and W really gave oxides, but it gave the metal in 7. It was off by a mean 122 K (23% of the absolute temperature; +89 K with its sign) in 11 lowest reported temperatures of growth, most of all on the nitrides, against 79 K for guessing their median. In 11 temperatures of decomposition, many only bounds and none on Cu or Ni, it was off by 264 K (51%; +264 K), or 135 K (26%; +84 K) with graphite, against 66 K. Those figures count as 650 °C the 2 that didn't grow below that, and the 7 that didn't decompose (1 with graphite)."], "members": [{"member": "Ir(100)", "note": "With shared crowding, 0 K. The precursor's own deposition leaves 0 K of rev-vdW-DF2's window if its carbon can also become graphite with no barrier. At 325 °C rev-vdW-DF2 favours solid C after IrCp(CO)2, by 1.31 eV an atom. The model keeps such atoms on top, for another dose to remove, so a real film may be less pure, or that solid. As the precursor lands, a ligand already lets go of much of its hold on the metal, so its binding includes that, and its first barriers aren't those of the whole molecule. Whether a search finds such a form is partly chance, and can make similar precursors' binding differ by over 2 eV. The precursor's carbon has no sink in the model's main runs, so any that stays shuts the face, and limits the growth by assumption. A lack of deposition by the precursor alone, or a window's upper end, is therefore no sign that it's stable. In the other limit, if its carbon can also become graphite with no barrier, which may be too easy, the precursor alone first goes on depositing at 250 °C in rev-vdW-DF2. Only bare C atoms and chains become graphite, so any other fragments can jam the face, and delay that by over 100 K. At 275 °C in optB88-vdW, where no growth is given, Ir starts to deposit within 200 more cycles, though perhaps not as the pure film. A functional was run so long at one temperature at most, so growth may start late at others too. At 225 to 250 °C in rev-vdW-DF2; 300 to 325 °C in optB88-vdW the cycles don't settle, but swing, and their mean is given. Such swings need the model's uniform layer, and may not be real.", "rev-vdW-DF2": 175.0, "r²SCAN+rVV10": 150.0, "optB88-vdW": 75.0, "RPBE": 75.0}, {"member": "Ir(111)", "note": "As the precursor lands, a ligand already lets go of much of its hold on the metal, so its binding includes that, and its first barriers aren't those of the whole molecule. Whether a search finds such a form is partly chance, and can make similar precursors' binding differ by over 2 eV. The precursor's carbon has no sink in the model's main runs, so any that stays shuts the face, and limits the growth by assumption. A lack of deposition by the precursor alone, or a window's upper end, is therefore no sign that it's stable. In the other limit, if its carbon can also become graphite with no barrier, which may be too easy, the precursor alone first goes on depositing at 450 °C in rev-vdW-DF2. Only bare C atoms and chains become graphite, so any other fragments can jam the face, and delay that by over 100 K.", "rev-vdW-DF2": 0.0, "r²SCAN+rVV10": 0.0, "optB88-vdW": 0.0, "RPBE": 0.0}, {"member": "Ir(211)", "note": "With shared crowding, 0 K. At 325 °C rev-vdW-DF2 favours solid C after IrCp(CO)2, by 1.30 eV an atom. The model keeps such atoms on top, for another dose to remove, so a real film may be less pure, or that solid. In the model all sites are alike, and each fragment and top has the best place that was found, so on this face every site can act as the step's edge, and the terraces have no paths of their own. As the precursor lands, a ligand already lets go of much of its hold on the metal, so its binding includes that, and its first barriers aren't those of the whole molecule. Whether a search finds such a form is partly chance, and can make similar precursors' binding differ by over 2 eV. The precursor's carbon has no sink in the model's main runs, so any that stays shuts the face, and limits the growth by assumption. A lack of deposition by the precursor alone, or a window's upper end, is therefore no sign that it's stable. In the other limit, if its carbon can also become graphite with no barrier, which may be too easy, the precursor alone first goes on depositing at 425 °C in rev-vdW-DF2. Only bare C atoms and chains become graphite, so any other fragments can jam the face, and delay that by over 100 K. Growth counts as self-limited at 625 to 650 °C in r²SCAN+rVV10; 600 to 650 °C in optB88-vdW, but may not be saturated, since at up to 100 K less the deposit rises steeply with a longer dose. ", "rev-vdW-DF2": 175.0, "r²SCAN+rVV10": 150.0, "optB88-vdW": 175.0, "RPBE": 100.0}], "agreement": {"margin": 25.0, "all methods but RPBE": {"on_each_member's_sign": {"agree": 2, "disagree": 0, "too_close_to_tell": 1}, "on_each_pair's_order": {"agree": 2, "disagree": 0, "too_close_to_tell": 1}}, "all methods": {"on_each_member's_sign": {"agree": 2, "disagree": 0, "too_close_to_tell": 1}, "on_each_pair's_order": {"agree": 2, "disagree": 0, "too_close_to_tell": 1}}, "r²SCAN+rVV10 against rev-vdW-DF2": {"on_each_member's_sign": {"agree": 2, "disagree": 0, "too_close_to_tell": 1}, "on_each_pair's_order": {"agree": 2, "disagree": 0, "too_close_to_tell": 1}, "mean_difference": -16.7, "mean_absolute_difference_as_percent_of_the_mean_size": 14.3, "mean_absolute_difference_in_changes_between_members_as_percent_of_their_mean_size": 14.3}, "optB88-vdW against rev-vdW-DF2": {"on_each_member's_sign": {"agree": 2, "disagree": 0, "too_close_to_tell": 1}, "on_each_pair's_order": {"agree": 2, "disagree": 0, "too_close_to_tell": 1}, "mean_difference": -33.3, "mean_absolute_difference_as_percent_of_the_mean_size": 28.6, "mean_absolute_difference_in_changes_between_members_as_percent_of_their_mean_size": 57.1}, "RPBE against rev-vdW-DF2": {"on_each_member's_sign": {"agree": 2, "disagree": 0, "too_close_to_tell": 1}, "on_each_pair's_order": {"agree": 2, "disagree": 0, "too_close_to_tell": 1}, "mean_difference": -58.3, "mean_absolute_difference_as_percent_of_the_mean_size": 50.0, "mean_absolute_difference_in_changes_between_members_as_percent_of_their_mean_size": 57.1}}}]}